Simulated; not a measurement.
{"formula": "Ba2PN3", "space_group": "Cmcm", "property": "Bader charges", "method": {"name": "r²SCAN, with Bader's analysis of the density", "program": "our DFT code", "known_error": "In our tests on over 100 crystals, our DFT code's and VASP's mean charges of an element differed by 0.01 e in the median, and by about 0.3 e at most, in perchlorates, where our DFT code's match a calculation with all the electrons."}, "notes": ["Sites are numbered by element in the order of the structure's list, and are given only where an element's atoms differ by 0.05 e or more.", "A Bader charge is not an oxidation state: in a salt it's usually smaller, and in an alloy it also counts how the atoms share the space.", "Our own script averages the atoms' charges, and gives any maximum of the density on a bond between two like atoms of a non-metal or metalloid to those atoms.", "The remaining notes are on the crystal's structure and ground state.", "The gap in r²SCAN is typically 20 to 30% too narrow, by our tests."], "caution": "The crystal's structure or ground state is in some doubt; see the notes after the results.", "structure": {"cell": {"a": 12.145, "b": 6.192, "c": 5.508}, "sites": [["Ba", "8g", 0.1491, 0.267, 0.25], ["P", "4c", 0, 0.8329, 0.25], ["N", "4a", 0, 0, 0], ["N", "8g", 0.1165, 0.7049, 0.25]], "relaxed_in": "r²SCAN", "starting_structure": "a guess, made by putting other elements into another crystal's structure, and relaxing or resizing it with learned potentials"}, "values": {"mean_charges_e": {"Ba": 1.42, "P": 3.43, "N": -2.09}, "charges_of_unlike_sites_e": {"N1": -2.13, "N2": -2.07}, "mean_basin_volumes_Å3": {"Ba": 24.9, "P": 4.0, "N": 16.6}}, "ground_state": {"method": "r²SCAN", "program": "our DFT code", "energy_above_hull_meV_per_atom": 99, "magnetic_order": "none"}, "notes_on_the_results": {"notes": ["The remaining notes are on the crystal's structure and ground state.", "The crystal lies 99 meV per atom above another structure of this formula, one built by analogy with a form of Sr₂CrN₃, in space group P-1."]}, "run_times": {"this_property": ["Our DFT code, r²SCAN single point with Bader charges (12 atoms, 200 k-points): 25 s on 4 vCPUs (Intel Xeon)."]}}